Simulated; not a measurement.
{"film": "amorphous In–Ga oxide (In:Ga = 1:5)", "defect": "one added F", "series": "Added F atoms in amorphous In–Ga oxide (In:Ga = 1:5), from site to site", "method": "Plane-wave PAW DFT in our DFT code, at the one k-point (¼, ¼, ¼) and at the film's own fixed lattice. r²SCAN found the structures, with the middle of a smooth cutoff at 330 eV in the searches and then at 540 eV. HSE06, DD-PBE0 and HISS are single points at those structures, at 510 eV. DD-PBE0 has 1/ε∞ = 0.298 of exact exchange, by the film's calculated ε∞, and HISS is a double range-separated hybrid. An even number of electrons was relaxed without spin, and then tested for a lower magnetic state in r²SCAN, but not in the hybrids. \"HSE06, relaxed\" is no single point, but has each structure converged again in HSE06. At each charge DFT relaxed starting structures about the site. Where a first round of those gave a form of the wanted sort, with an even number of electrons, a learned potential proposed more. The lowest form of that sort was taken, which needn't be the lowest in the cell. Where hops were searched, it then settled, step by step, into any lower minimum that it reaches with its charge kept, either over less than 0.2 eV or, if that minimum is no hop away, by a way no higher than its lowest hop. The film wasn't annealed about it. Only the ion F⁻ was searched, between the film's atoms or in the place of an O that it pushes out. The first starts lay within about 3.5 Å of the chosen O, and were followed wherever they relaxed to. A hop moves the defect by over 1.5 Å, or changes which anions are bonded to each other. It keeps its charge all the way, and in r²SCAN has a barrier back of at least 0.15 eV. Ways on which the charge leaves for a band weren't aimed at, and don't count. A move of under 2.5 Å counts only if the ion both loses a metal and gains one. Changing places with an O was hardly searched. A hop may only cross the void that it's in, and leaving that can take several times as much, so the lowest doesn't show how mobile it is. A hop's barrier is r²SCAN's highest saddle over the start, with no zero-point energy or correction for images. Where it has several, those within 0.1 eV of that one were tested too, and some lower ones, as where its prefactor is large. Its rate adds the waiting time over any of them that lengthens the wait by a quarter or more in some method. An untested one may still be the slowest. A rate is along that one way, and counts no time in any minimum but the start. A hop's end may fall further. A single hop may be undone, so these aren't the activation energies of diffusion. Climbing-image nudged elastic bands (NEBs) ran towards the likeliest neighbouring minima. A saddle was sought at each hump, and any that converged was relaxed down both sides, until saddles, or NEBs with no hump, joined the two ends, or a few rounds had run. The lowest hops found are given, with each sort of end in turn. Rates are from harmonic transition-state theory with quantum modes and no thermal expansion, times Skodje and Truhlar's tunnelling factor for a parabolic barrier. A prefactor is one saddle's rate divided by exp(−barrier/kT), so it includes the zero-point energy, which the barrier leaves out. Every method's rate has r²SCAN's prefactor, in which any other mode within 15 cm⁻¹ of zero counts as 15. The modes are the whole cell's, at the lower cutoff. Structures and charges are r²SCAN's. A way that was still unjoined after a few rounds of NEBs was dropped, unless those put it under every joined hop, in which case more were run. In, Ga and Zn count as bonded to O, F or N within 2.65, 2.35 and 2.5 Å, and to Cl within 0.35 more. Two anions are bonded within 2.1 Å, or 2.3 with Cl. A metal's count of O leaves out an added O₂. Its bond to O is broken or made if it passes that length by 0.15 Å on both sides.", "film's_making": "The film is modelled by 8 cubic, periodic and stoichiometric cells of 180 atoms, with no surface and no hydrogen of their own. A learned potential cooled each from a melt, at 10 K/ps from 1,900 to 700 K, at no pressure. r²SCAN relaxed the cells to zero pressure, though a cube keeps a shear stress of about 1 GPa, and aged them: it put a vacancy (neutral, and +2) or a proton at each O, or a hydride beside each metal atom, relaxed, undid that and relaxed again, and kept any form that was over 0.04 eV lower with no O–O or metal–metal bond. A wider search can still find lower ones. A sputtered or ALD film isn't made so, and its structure may differ.", "known_errors": "At 14 sites of seven such defects in two compositions, r²SCAN's search was repeated with about twice the starts and paths. Two, of F and Cl in an O's place, found lower starts and hadn't ended. Of the others' 14 lowest barriers, eight stayed within 0.05 eV, and six fell, by 3 to 23%, so a lower hop is often missed. Converged again in cells four times as large, in r²SCAN at the lower cutoff, 13 barriers moved by 0.06 eV (root mean square; 4% of their mean), and one of them by about 20%. Another, which moves 26 atoms, didn't converge there. At the same structures, 94 r²SCAN barriers, none of them O₂'s, differed in VASP by 0.05 eV (root mean square; 4% of their mean), and the oxide ion's by 9%. Against the RPA at the same structures, 131 barriers of F, Cl, N₂ and the oxide ion differed by 8% in r²SCAN, 4% in HSE06, 5% in DD-PBE0 and 14% in HISS (root mean squares, over their mean of 1.3 eV). These defects' prefactors weren't tested, and nor was the harmonic approximation.", "lab_check": "We know of no measured barrier or rate that is surely this defect's, so these values are unchecked.", "cell": {"atoms": "In12 Ga60 O108", "side_Å": 12.97, "film's_density_g/cm³": 5.5}, "site": "cell 1, site 114, an O that was chosen at random, apart from its cell's others", "charges": [{"charge": "−1", "start": {"it_is": "a fluoride ion", "its_anions": [{"atom": "F", "its_metals_(and_how_many_O_each_has)": "Ga at 1.83 Å (3 O), In at 2.15 Å (5 O)", "Bader_charge_e": -0.77}]}, "search": "63 relaxations at neighbouring places, 37 NEBs and 48 saddles, some of which may be the same", "hops": [{"hop": "F changes places with an O", "its_move_Å": 2.99, "its_metals": {"kept": "In", "lost": "Ga", "gained": "Ga2"}, "saddles_on_the_way": 5, "film's_change": {"furthest_move": "F by 2.99 Å", "move_over_0.5_Å": "1 F, 4 O and 1 Ga", "bonds_broken": "2 Ga–O", "bonds_made": "1 In–O and 2 Ga–O"}, "saddle": {"its_unstable_mode_moves_most": "F", "its_anions": [{"atom": "F", "its_metals_(and_how_many_O_each_has)": "In at 2.06 Å (4 O), Ga at 2.35 Å (4 O), In at 2.36 Å (6 O)", "Bader_charge_e": -0.8}], "atoms_within_3.5_Å_of_the_moving_F_xyz": "F 0.00 0.00 0.00; In -2.04 -0.17 -0.28; Ga 0.21 -2.05 1.11; In 2.32 -0.24 -0.32; O 1.16 -2.01 -0.45; O -1.43 1.93 -0.28; O 1.67 1.78 0.16; Ga 0.25 2.45 -0.86; O -1.62 -1.78 1.01; O 1.63 -0.99 2.04; O 0.24 -0.78 -2.96; Ga 0.12 -2.47 -1.99; O -2.33 -0.90 -2.21", "imaginary_wavenumber_cm⁻¹": 121}, "end": {"it_is": "a fluoride ion", "its_anions": [{"atom": "F", "its_metals_(and_how_many_O_each_has)": "Ga at 1.93 Å (4 O), Ga at 2.04 Å (4 O), In at 2.25 Å (5 O)", "Bader_charge_e": -0.8}]}, "end_over_the_start_eV": {"r²SCAN": 0.24, "HSE06": 0.21, "DD-PBE0": 0.17, "HISS": 0.12, "HSE06, relaxed": 0.24}, "barrier_eV": {"r²SCAN": 1.68, "HSE06": 1.62, "DD-PBE0": 1.59, "HISS": 1.54, "HSE06, relaxed": 1.65}, "barrier's_range_across_methods": {"eV": 0.15, "percent_of_their_mean": 9}, "zero-point_change_eV": 0.06, "rates": {"100 °C": {"prefactor_THz": 0.15, "log10_of_the_rate_per_second": {"r²SCAN": -11.6, "HSE06": -10.8, "DD-PBE0": -10.3, "HISS": -9.6, "HSE06, relaxed": -11.1}, "range_in_decades": 2.0}, "250 °C": {"prefactor_THz": 0.2, "log10_of_the_rate_per_second": {"r²SCAN": -4.9, "HSE06": -4.3, "DD-PBE0": -4.0, "HISS": -3.5, "HSE06, relaxed": -4.6}, "range_in_decades": 1.4}, "400 °C": {"prefactor_THz": 0.23, "log10_of_the_rate_per_second": {"r²SCAN": -1.3, "HSE06": -0.8, "DD-PBE0": -0.6, "HISS": -0.2, "HSE06, relaxed": -1.0}, "range_in_decades": 1.1}}}, {"hop": "F moves to another place", "its_move_Å": 1.69, "its_metals": {"kept": "In", "lost": "Ga", "gained": "Ga"}, "saddles_on_the_way": 4, "film's_change": {"furthest_move": "O by 2.01 Å", "move_over_0.5_Å": "12 O, 1 F and 5 Ga", "bonds_broken": "1 In–O and 9 Ga–O", "bonds_made": "2 In–O and 8 Ga–O"}, "saddle": {"its_unstable_mode_moves_most": "O", "its_anions": [{"atom": "F", "its_metals_(and_how_many_O_each_has)": "Ga at 2.02 Å (5 O), In at 2.11 Å (5 O)", "Bader_charge_e": -0.78}], "moving_O's_metals": "Ga at 1.85 Å (5 O), Ga at 1.85 Å (5 O), In at 2.02 Å (6 O)", "atoms_within_3.5_Å_of_the_moving_O_xyz": "O 0.00 0.00 0.00; Ga -0.17 -1.81 -0.29; Ga 0.47 0.74 -1.62; In -0.22 0.71 1.88; O 0.75 -1.16 -2.01; O 0.08 -1.83 1.83; O -2.30 -0.13 1.29; F -0.44 2.48 -1.16; O 2.09 1.67 -0.85; O -1.38 0.40 -2.47; Ga -2.82 -0.01 -0.68; O -2.09 -1.73 -1.15; O -1.13 2.57 1.70; O 1.56 1.70 2.35", "imaginary_wavenumber_cm⁻¹": 103}, "end": {"it_is": "a fluoride ion", "its_anions": [{"atom": "F", "its_metals_(and_how_many_O_each_has)": "Ga at 2.04 Å (5 O), In at 2.06 Å (5 O)", "Bader_charge_e": -0.77}]}, "end_over_the_start_eV": {"r²SCAN": 1.11, "HSE06": 1.15, "DD-PBE0": 1.17, "HISS": 1.25, "HSE06, relaxed": 1.16}, "barrier_eV": {"r²SCAN": 1.78, "HSE06": 1.81, "DD-PBE0": 1.84, "HISS": 1.9, "HSE06, relaxed": 1.84}, "barrier's_range_across_methods": {"eV": 0.11, "percent_of_their_mean": 6}, "zero-point_change_eV": 0.0, "rates": {"100 °C": {"prefactor_THz": 0.76, "log10_of_the_rate_per_second": {"r²SCAN": -12.2, "HSE06": -12.6, "DD-PBE0": -12.9, "HISS": -13.7, "HSE06, relaxed": -13.0}, "range_in_decades": 1.5}, "250 °C": {"prefactor_THz": 0.78, "log10_of_the_rate_per_second": {"r²SCAN": -5.3, "HSE06": -5.6, "DD-PBE0": -5.8, "HISS": -6.4, "HSE06, relaxed": -5.8}, "range_in_decades": 1.1}, "400 °C": {"prefactor_THz": 0.8, "log10_of_the_rate_per_second": {"r²SCAN": -1.5, "HSE06": -1.7, "DD-PBE0": -1.9, "HISS": -2.3, "HSE06, relaxed": -1.9}, "range_in_decades": 0.8}}, "notes": ["Much of the cell rearranges on the way, so its barrier and prefactor may depend strongly on the cell's size."]}], "barriers_of_the_other_hops_that_were_found,_in_r²SCAN_at_the_lower_cutoff_eV": [1.79, 1.95, 1.96, 2.34, 2.48], "notes": ["While its hops were searched, it settled 0.17 eV under the first search's lowest form, in r²SCAN, and they start from there."]}], "note_on_the_runs": "A run of rough relaxations has up to four, with the time of all and the steps of the longest.", "run_times": ["rough r²SCAN relaxations of a search, in our DFT code, 18 runs (181 atoms): 106 to 1,318 s each on 4 vCPUs (AMD EPYC, AMD EPYC 9755, Intel Xeon).", "rough r²SCAN bands, with their saddles and descents, in our DFT code, 37 runs (181 atoms): 461 to 4,799 s each on 4 vCPUs (AMD EPYC, AMD EPYC 9755, Intel Xeon).", "r²SCAN saddle search and single point, in our DFT code, 2 runs (181 atoms): 360 to 523 s each on 8 vCPUs (AMD EPYC, Intel Xeon).", "single points in HSE06, DD-PBE0, HISS, with the search for lower states, in our DFT code, 4 runs (181 atoms): 39 to 77 s each on one H100.", "HSE06 saddle search and single point, in our DFT code, 2 runs (181 atoms): 33 s each on one H100.", "r²SCAN relaxation and single point, in our DFT code, 2 runs (181 atoms): 322 to 399 s each on 8 vCPUs (AMD EPYC, Intel Xeon).", "HSE06 relaxation and single point, in our DFT code, 2 runs (181 atoms): 23 s each on one H100.", "the whole cell's rough r²SCAN force constants, by finite differences, in our DFT code, 3 runs (181 atoms): 235 to 330 s each on one H100."]}